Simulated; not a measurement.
{"material": "R-3m Sb(0001) on Ibam SiSe₂(100)", "family": "metals on semiconductors and insulators", "design": {"substrate": "SiSe2", "film": "Sb", "fit": 1}, "method": "One abrupt interface between two stoichiometric slabs in vacuum, at 0 K, with the film strained to the substrate. Indices are on the axes of each space group's standard setting. Each crystal was relaxed beforehand in r²SCAN+rVV10 in VASP. The learned potential PET-MAD ranked its faces and endings, and with D3 chose the arrangement, and but for magnetic metals and some other magnets set the film's thinning and inner displacements and each slab's far face, which DFT holds as they are. r²SCAN+rVV10 in our DFT code (PAW, 480 eV, dipole correction) relaxed up to 6 Å on each side of the interface, and the same atoms of each slab alone, for up to three pairs of endings. The values are those of the pair with the highest work of separation less the cost of its two cuts, which is the potential's less what the bare slabs gain in DFT. Band edges are those of the unstrained bulk crystals in HSE06, plus any spin–orbit shift from r²SCAN in VASP, lined up by the atoms' potentials in each slab's middle, and followed to the interface along any field there.", "check_against_measurements": {"summary": "The barriers were compared with published measurements on 249 pairs, whatever face was measured and with a pair's two barriers related by its measured gap, and were 0.45 eV off for electrons and 0.53 for holes (root mean square), with the largest misses on wide gaps. Their differences between two substrates under one metal beat predicting none, though for electrons only narrowly without the gaps of over 5 eV, but those between two metals on one substrate didn't: they were 0.44 eV off against 0.38, though 70% of those measured at 0.2 eV or more had the right sign. The works were compared with those of 62 pairs, mostly from liquid drops on ceramics or glass and then raised by 28% (the median by which the solid metals' calculated surface energies exceed their liquids' measured surface tensions), and were 0.76 J/m² too high on average, most of all on nitrides, SiC and diamond, and their differences were worse than predicting none (1.04 against 0.54 J/m²). The dipole is unchecked. Where two metals' barriers were calculated to differ by 0.65 eV or more, the measured difference was typically a third of that, so a ranking of metals is the calculation's, and may not hold in real contacts. The 25 electron barriers that were calculated at 0.6 eV or less, with 1.5 eV or more for holes, were 0.5 eV too low on average. About a fifth of the library was added after this comparison: most of its magnets, ordered alloys and semimetals, every crystal of over 24 atoms, and those with Pr, Nd or a noble gas. Eleven electron barriers with those metals, seven of them Cr's, were then 0.77 eV off, or 0.43 without Cr on BN, which was 2.2 eV too low. Three more were stopped unfinished.", "properties": {"electron barrier": {"bar": "missed, with an error in a change of substrate of 0.63 eV, against a bar of 0.40 and 1.31 for predicting no change", "least_change_taken_as_resolved": "0.65 eV"}, "hole barrier": {"bar": "missed, with an error in a change of substrate of 0.80 eV, against a bar of 0.40 and 1.71 for predicting no change", "least_change_taken_as_resolved": "0.8 eV"}}, "failed": {"a barrier's change between two metals on one substrate": "an error of 0.44 eV, against a bar of 0.40 and 0.38 for predicting no change", "work of separation": "an error in a change of 1.04 J/m², against a bar of 0.45 and 0.54 for predicting no change"}}, "known_limit": "Against measurements of liquid metals on crystals with a gap, this method's works of separation did worse than predicting no change. They are those of ideal, clean faces, and can be many times the measured ones, above all on diamond, SiC and nitrides. Our DFT code often warns that a k-mesh, which is shifted off Γ, lacks the crystal's symmetry. For 107 bulk crystals with that warning, the HSE06 gaps were within 0.1 eV of VASP's. Its effect on the slabs is untested.", "warnings": ["Nothing tests how far the two crystals would react in time, or whether this interface could be grown. Other faces, endings or oxygen contents can give very different values."], "caution": "Some of these results are doubtful; see the notes after them.", "substrate": {"formula": "SiSe2", "space_group": "Ibam", "lattice_lengths_A": [6.008, 9.642, 5.851], "face": "(100)", "cells_in_the_ending": 1, "outer_planes_before_relaxing": "Se₂, Si₂ at 1.3 Å, Se₂ at 2.6 Å", "on_the_relaxed_bare_face": "each element's outermost atom lies at a depth of 0.0 Å for Se and 1.3 Å for Si", "hse06_gap_eV": 2.66, "r2scan_rvv10_gap_without_spin_orbit_coupling_eV": 2.04, "spin_orbit_coupling_included": true, "bare_ionisation_energy_eV": 6.21, "bare_electron_affinity_eV": 3.55}, "film": {"formula": "Sb", "space_group": "R-3m", "lattice_lengths_A": [4.33, 4.33, 11.337], "face": "(0001)", "cells_in_the_ending": 1, "outer_planes_before_relaxing": "Sb, Sb at 1.5 Å", "note": "The lattice lengths are the unstrained crystal's, and the bare levels the strained film's.", "bare_work_function_eV": 4.32}, "fit": "7 cells of Sb(0001) on 2 of SiSe₂(100), with [5-4-10] along [01-1], in 112.8 Å² and 128 atoms; the film is strained by +2.1% and −2.8% in the plane and +0.4% along its normal", "values": {"electron_barrier_eV": 0.6, "hole_barrier_eV": 2.06, "work_of_separation_J_per_m2": 0.15, "shortest_distance_across_A": 3.64, "interface_dipole_eV": 0.16}, "standard_errors": {}, "definitions": {"electron_barrier_eV": "The substrate's conduction edge less the Fermi level.", "hole_barrier_eV": "The Fermi level less the substrate's valence edge.", "work_of_separation_J_per_m2": "The energy to part the interface into two relaxed slabs, with the film still strained.", "shortest_distance_across_A": "The shortest distance between an atom of the substrate and one of the film.", "interface_dipole_eV": "How far joining raises the film's levels against the substrate's, from where a common vacuum level puts them."}, "search": ["the learned potential PET-MAD, with D3's dispersion, relaxed 32 placings, and has a work of separation of 0.21 J/m² for this one", "SiSe₂ ends, before relaxing and in one cell of its face, in Se₂, Si₂ at 1.3 Å, Se₂ at 2.6 Å", "Sb ends, before relaxing and in one cell of its face, in Sb, Sb at 1.5 Å"], "other_endings": [], "bonding": "shortest distance across 3.64 Å (Sb–Se, the film's atom first); contacts within 1.17 times their covalent radii and 0.7 Å of both atoms' shortest: none", "structure": {"cell_A": [[5.851, 9.642, 0.0], [-5.851, 9.642, 0.0], [0.0, 0.0, 48.0]], "symbols": "Se Se Si Si Se Se Se Se Si Si Se Se Se Se Si Si Se Se Se Se Si Si Se Se Se Se Si Si Se Se Se Se Si Si Se Se Se Se Si Si Se Se Se Se Si Si Se Se Se Se Si Si Se Se Se Se Si Si Se Se Se Se Si Si Se Se Se Se Si Si Se Se Sb Sb Sb Sb Sb Sb Sb Sb Sb Sb Sb Sb Sb Sb Sb Sb Sb Sb Sb Sb Sb Sb Sb Sb Sb Sb Sb Sb Sb Sb Sb Sb Sb Sb Sb Sb Sb Sb Sb Sb Sb Sb Sb Sb Sb Sb Sb Sb Sb Sb Sb Sb Sb Sb Sb Sb", "substrate_atoms": 72, "positions_from_the_learned_potential_A": [[0.01, 13.26, 7.22], [2.93, 6.03, 7.24], [-1.45, 14.46, 8.49], [1.47, 4.81, 8.49], [0.01, 15.67, 9.75], [-2.91, 13.22, 9.74], [2.92, 8.45, 10.28], [-0.0, 10.83, 10.29], [-4.39, 9.64, 11.57], [-1.46, 9.64, 11.57], [-2.93, 10.84, 12.85], [0.0, 8.45, 12.85], [-0.0, 3.62, 13.29], [2.93, 6.02, 13.29], [-1.46, 14.46, 14.57], [1.46, 4.82, 14.57], [0.0, 6.02, 15.85], [-2.93, 13.27, 15.85], [2.93, 8.45, 16.29], [-0.0, 1.2, 16.29], [-4.39, 9.64, 17.57], [-1.46, 9.64, 17.57], [-2.93, 10.84, 18.85], [0.0, 8.45, 18.85], [-0.0, 3.62, 19.29], [2.93, 6.02, 19.29], [-1.47, 14.46, 20.57], [1.46, 4.82, 20.57], [-0.0, 6.01, 21.86], [-2.93, 13.28, 21.87], [2.85, 8.49, 22.29], [0.04, 1.22, 22.36], [-4.43, 9.57, 23.63], [-1.49, 9.62, 23.69], [-3.01, 10.75, 24.98], [0.05, 8.46, 24.91], [0.01, 3.61, 7.22], [-2.92, 6.03, 7.24], [-1.45, 4.81, 8.49], [1.47, 14.45, 8.49], [0.01, 6.03, 9.75], [2.94, 13.22, 9.74], [-2.93, 8.45, 10.28], [-0.0, 1.19, 10.29], [1.46, 9.64, 11.57], [4.39, 9.64, 11.57], [2.93, 10.84, 12.85], [0.0, 18.09, 12.85], [0.0, 13.27, 13.29], [-2.93, 6.02, 13.29], [-1.46, 4.82, 14.57], [1.46, 14.46, 14.57], [-0.0, 15.66, 15.85], [2.93, 13.27, 15.85], [-2.93, 8.45, 16.29], [-0.0, 10.84, 16.29], [1.46, 9.64, 17.57], [4.39, 9.64, 17.57], [2.93, 10.84, 18.85], [0.0, 18.09, 18.85], [-0.0, 13.27, 19.29], [-2.93, 6.02, 19.29], [-1.47, 4.82, 20.57], [1.46, 14.46, 20.56], [-0.0, 15.65, 21.85], [2.92, 13.28, 21.85], [-2.92, 8.34, 22.45], [-0.1, 10.94, 22.45], [1.44, 9.71, 23.59], [4.35, 9.66, 23.53], [2.94, 10.95, 24.78], [-0.12, 17.98, 24.79], [0.02, 9.25, 40.78], [-1.68, 7.43, 39.28], [0.76, 7.01, 36.93], [-0.94, 5.2, 35.43], [-1.77, 7.48, 33.17], [0.71, 7.04, 31.67], [-0.18, 9.36, 29.32], [-1.91, 7.56, 27.82], [3.36, 6.5, 40.78], [1.66, 4.68, 39.28], [-1.75, 13.9, 36.93], [-3.45, 12.09, 35.43], [1.58, 4.72, 33.17], [-1.8, 13.92, 31.67], [3.16, 6.6, 29.36], [1.46, 4.8, 27.83], [-0.82, 5.12, 40.78], [3.33, 12.94, 39.28], [-0.08, 2.88, 36.93], [4.07, 10.71, 35.43], [3.25, 12.99, 33.17], [-0.12, 2.91, 31.67], [-1.02, 5.26, 29.34], [3.13, 13.08, 27.85], [-3.33, 12.0, 40.78], [-5.02, 10.19, 39.28], [-2.58, 9.77, 36.93], [-4.29, 7.95, 35.43], [-5.11, 10.23, 33.17], [-2.63, 9.8, 31.67], [-3.51, 12.13, 29.33], [-5.24, 10.34, 27.81], [4.2, 10.63, 40.78], [2.5, 8.81, 39.28], [4.94, 8.39, 36.93], [3.24, 6.58, 35.43], [2.41, 8.86, 33.17], [4.89, 8.42, 31.67], [3.99, 10.75, 29.33], [2.31, 8.9, 27.83], [-4.16, 7.87, 40.78], [-0.01, 15.7, 39.28], [2.43, 15.28, 36.93], [0.73, 13.46, 35.43], [-0.1, 15.74, 33.17], [2.38, 15.31, 31.67], [-4.39, 8.0, 29.31], [-0.22, 15.78, 27.85], [0.85, 13.38, 40.78], [-0.85, 11.57, 39.28], [1.6, 11.14, 36.93], [-0.11, 9.33, 35.43], [-0.93, 11.61, 33.17], [1.55, 11.17, 31.67], [0.67, 13.5, 29.38], [-1.01, 11.69, 27.84]], "relaxed_positions_A": [[0.01, 13.26, 7.22], [2.93, 6.03, 7.24], [-1.45, 14.46, 8.49], [1.47, 4.81, 8.49], [0.01, 15.67, 9.75], [-2.91, 13.22, 9.74], [2.92, 8.45, 10.28], [-0.0, 10.83, 10.29], [-4.39, 9.64, 11.57], [-1.46, 9.64, 11.57], [-2.93, 10.84, 12.85], [0.0, 8.45, 12.85], [0.0, 3.62, 13.29], [2.93, 6.02, 13.29], [-1.46, 14.46, 14.57], [1.46, 4.82, 14.57], [0.0, 6.02, 15.85], [-2.93, 13.27, 15.85], [2.93, 8.45, 16.29], [0.0, 1.2, 16.29], [-4.39, 9.64, 17.57], [-1.46, 9.64, 17.57], [-2.93, 10.84, 18.85], [0.0, 8.45, 18.85], [0.0, 3.62, 19.29], [2.93, 6.02, 19.29], [-1.46, 14.46, 20.58], [1.46, 4.82, 20.58], [-0.0, 6.01, 21.87], [-2.93, 13.28, 21.87], [2.86, 8.48, 22.27], [0.04, 1.21, 22.32], [-4.42, 9.57, 23.61], [-1.49, 9.62, 23.68], [-3.01, 10.76, 24.96], [0.05, 8.46, 24.9], [0.01, 3.61, 7.22], [-2.92, 6.03, 7.24], [-1.45, 4.81, 8.49], [1.47, 14.45, 8.49], [0.01, 6.03, 9.75], [2.94, 13.22, 9.74], [-2.93, 8.45, 10.28], [-0.0, 1.19, 10.29], [1.46, 9.64, 11.57], [4.39, 9.64, 11.57], [2.93, 10.84, 12.85], [0.0, 18.09, 12.85], [0.0, 13.27, 13.29], [-2.93, 6.02, 13.29], [-1.46, 4.82, 14.57], [1.46, 14.46, 14.57], [0.0, 15.66, 15.85], [2.93, 13.27, 15.85], [-2.93, 8.45, 16.29], [0.0, 10.84, 16.29], [1.46, 9.64, 17.57], [4.39, 9.64, 17.57], [2.93, 10.84, 18.85], [0.0, 18.09, 18.85], [0.0, 13.27, 19.29], [-2.93, 6.02, 19.29], [-1.46, 4.82, 20.57], [1.46, 14.46, 20.57], [-0.0, 15.65, 21.86], [2.92, 13.28, 21.86], [-2.91, 8.35, 22.42], [-0.09, 10.93, 22.41], [1.44, 9.71, 23.58], [4.36, 9.65, 23.51], [2.95, 10.96, 24.74], [-0.11, 17.97, 24.75], [0.03, 9.25, 40.8], [-1.67, 7.43, 39.3], [0.77, 7.01, 36.95], [-0.93, 5.2, 35.46], [-1.76, 7.48, 33.19], [0.73, 7.04, 31.69], [-0.2, 9.36, 29.33], [-1.92, 7.54, 27.82], [3.37, 6.5, 40.8], [1.67, 4.68, 39.3], [-1.74, 13.9, 36.95], [-3.44, 12.09, 35.46], [1.59, 4.72, 33.19], [-1.78, 13.93, 31.68], [3.15, 6.59, 29.38], [1.46, 4.81, 27.82], [-0.81, 5.12, 40.8], [3.35, 12.94, 39.3], [-0.07, 2.88, 36.95], [4.08, 10.71, 35.46], [3.26, 12.99, 33.19], [-0.11, 2.91, 31.68], [-1.02, 5.25, 29.36], [3.12, 13.09, 27.86], [-3.32, 12.0, 40.8], [-5.01, 10.19, 39.3], [-2.57, 9.77, 36.95], [-4.28, 7.95, 35.46], [-5.1, 10.23, 33.19], [-2.62, 9.8, 31.68], [-3.52, 12.14, 29.34], [-5.26, 10.36, 27.84], [4.21, 10.63, 40.8], [2.51, 8.81, 39.3], [4.95, 8.39, 36.95], [3.25, 6.58, 35.46], [2.42, 8.86, 33.19], [4.9, 8.42, 31.68], [3.97, 10.76, 29.36], [2.31, 8.89, 27.85], [-4.15, 7.87, 40.8], [0.0, 15.7, 39.3], [2.44, 15.28, 36.95], [0.74, 13.46, 35.46], [-0.08, 15.74, 33.19], [2.4, 15.31, 31.68], [-4.4, 8.01, 29.33], [-0.23, 15.77, 27.85], [0.86, 13.38, 40.8], [-0.83, 11.57, 39.3], [1.61, 11.14, 36.95], [-0.1, 9.33, 35.46], [-0.92, 11.61, 33.19], [1.56, 11.17, 31.68], [0.66, 13.5, 29.41], [-1.0, 11.71, 27.84]], "largest_force_eV_per_A": 0.018}, "notes_on_the_results": {"warnings": ["Sb has few states at its Fermi level, which its faces, strain or doping can therefore move, and it's calculated without spin–orbit coupling."]}, "run_times": ["structure search with the learned potential PET-MAD and D3 (128 atoms): 226 s on 16 vCPUs (AMD EPYC).", "r²SCAN+rVV10 potentials and edges of a bulk crystal in our DFT code (6 atoms): 6 s on 16 vCPUs (AMD EPYC).", "HSE06 band edges of a bulk crystal in our DFT code (6 atoms): 11 s on 16 vCPUs (AMD EPYC).", "r²SCAN+rVV10 relaxation of a slab in our DFT code, 3 runs (56 to 128 atoms): 60 to 267 s each on 16 vCPUs (AMD EPYC).", "r²SCAN+rVV10 single point of a slab in our DFT code (128 atoms): 364 s on 60 vCPUs (AMD EPYC).", "r²SCAN+rVV10 single point of a slab in our DFT code, 2 runs (56 to 72 atoms): 203 to 237 s each on 16 vCPUs (AMD EPYC)."]}